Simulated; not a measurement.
{"series": "Thermal ALD from RuCp2 and Al(CH3)3 and then H2", "what_changes": "the film or its face", "about": "These values are gathered from the members' own records, and the series may have further members that aren't given here. A pair of members is compared in the methods that have both. The methods disagree on it if two put it in opposite orders, each by more than any stated margin, and it's otherwise too close to tell if one is within that margin. Signs are counted likewise. A percentage is null where the mean size is within the margin. Agreement between methods doesn't show that they're right.", "quantities": [{"quantity": "the lowest temperature at which one dose of the precursor by itself leaves a C atom a nm² in broken ligands, in K", "methods_and_checks": ["Our own mean-field simulations of thermal ALD on one face of the film, every 25 °C from 50 to 650 °C, with rate constants from plane-wave DFT: rev-vdW-DF2's structures and vibrations, and each functional's single points. Doses are 10 Pa of the precursor for 2 s and 100 Pa of each co-reactant for 10 s. optB88-vdW is close kin to rev-vdW-DF2, and RPBE has no dispersion, which can give a molecule a false barrier to landing. The model has only the film's own surface and buries free carbon only where a quantity says so, so it can miss the decomposition that ends a real window. It assumes that by-products never return, so that an uphill cycle can run, that a dose of Si or B limits itself, and that just one layer of a compound film can react in a cycle, and mixes freely. It also assumes that H and a co-reactant's own species don't crowd the precursor's, though in DFT's layers they do. Many windows rest on that, so a note gives rev-vdW-DF2's value with shared crowding where it differs. Each cycle has its own list of steps, whose choice can change a carbon-bearing precursor's growth hundreds of times, and decide whether there is any. A full layer can jam, since a step's products need their whole size in it, which can give a false lack of growth. Growth can be very sensitive to those sizes: making one residue 7% smaller cut one cycle's a hundredfold, and giving fragments that differ only in H their own sizes, in place of one, moved some onsets by over 200 K, in several functionals alike. Growth counts as the film's where it's near its composition, the precursor doesn't go on depositing with its residues, and no one foreign solid stays favoured, with over one atom a nm² of its foreign elements on the face, through all the doses (in unlimited growth, the precursor's) of the last cycle, or of most of the last ones where they swing. One usually is after some dose, so a real film may be impure. Growth doesn't count as self-limited where a longer dose of the precursor, or of a co-reactant with Al or Zn, was found to raise the deposit steeply, to several layers. All four functionals put every checked deposition from a halide, a carbonyl or RuO4 too far uphill, by about half of its enthalpy's mean size, so a lack of growth, or etching, may be false even where they agree. This model missed our pass mark against published processes (70% of each outcome right, and temperatures within 50 K, better than guessing their median and 75% in order). So did an earlier version, whose cases guided its changes. It ran at its own doses, on flat faces, and is fitted to no case, but wasn't built blind to any. Growth counted, self-limited or not, at any temperature that the paper tried, unless one foreign solid stayed favoured. The figures are rev-vdW-DF2's. Its new cases are too few for a pass. Of 6 processes that grew the metal, it grew it in 3, but all of those are just old cases with one more dose. In 6 that grew an oxide or a nitride, it grew no metal, but nothing else either. For 7 precursors, its temperatures of decomposition were a mean 219 K from the published ones (42% of the absolute temperature; +162 K with its sign), or 120 K (23%; +40 K) if their carbon can become graphite, against 85 K for guessing their median. Many of the published ones are only upper bounds, and one is disputed. On the old cases, which are no test of the changes, it grew the metal in 19 of the 24 that did (RPBE in 4, and rev-vdW-DF2 in 2 if every adsorbate crowds every other), and wrongly in 3 of the 11 that didn't. It was off by 78 K (16%; +58 K) in 18 lowest reported temperatures of growth, against 47 K for guessing, and by 267 K (50%; +255 K) in 8 of decomposition, or 126 K (24%; +37 K) with graphite, against 86 K. Temperatures outside 50 to 650 °C count as those ends, and without graphite 9 of the 15 precursors didn't decompose below 650 °C. Most of the processes that grew the metal burn the ligands of Ru, Rh or Ir, and none confirms the model's growth from a chloride, or of a silicide or an aluminide. The model also missed our pass mark on published processes for Co, Cu, Ni, Pt, W and four nitrides, with no silicide or aluminide among them. They were listed beforehand, but the model was then changed after runs on closely related cycles, and a few weren't calculated. In rev-vdW-DF2 it grew the metal in 13 of 15 that did (7 if every adsorbate crowds every other, and 4 in RPBE), though two of those were only a Cu precursor's own decomposition. The count stayed at 13 until more of nitrogen's steps were added, which made it 14, but that came after these results had been seen, so the gain is no test. It grew the metal in just 2 of 12 more that had been set aside as poorer tests. It grew a conducting nitride in 2 of 10 that did, and only from 450 °C. Of 28 that gave an oxide, another nitride or nothing, it wrongly grew the conductor in 11 (4 with that crowding), and nothing in 14. With O₂ or O₃ as the only co-reactant, all 12 processes of Co, Cu, Ni and W really gave oxides, but it gave the metal in 7. It was off by a mean 122 K (23% of the absolute temperature; +89 K with its sign) in 11 lowest reported temperatures of growth, most of all on the nitrides, against 79 K for guessing their median. In 11 temperatures of decomposition, many only bounds and none on Cu or Ni, it was off by 264 K (51%; +264 K), or 135 K (26%; +84 K) with graphite, against 66 K. Those figures count as 650 °C the 2 that didn't grow below that, and the 7 that didn't decompose (1 with graphite)."], "members": [{"member": "RuAl(100)", "note": "None up to 923 K in RPBE. The precursor's carbon has no sink in the model's main runs, so any that stays shuts the face, and limits the growth by assumption. A lack of deposition by the precursor alone, or a window's upper end, is therefore no sign that it's stable. In the other limit, if its carbon can also become graphite with no barrier, which may be too easy, the precursor alone first goes on depositing at 525 °C in rev-vdW-DF2. Only bare C atoms and chains become graphite, so any other fragments can jam the face, and delay that by over 100 K.", "rev-vdW-DF2": 723.0, "r²SCAN+rVV10": 748.0, "optB88-vdW": 623.0}, {"member": "RuAl(110)", "note": "None up to 923 K in RPBE. Perhaps lower in rev-vdW-DF2, r²SCAN+rVV10 and optB88-vdW. The precursor's carbon has no sink in the model's main runs, so any that stays shuts the face, and limits the growth by assumption. A lack of deposition by the precursor alone, or a window's upper end, is therefore no sign that it's stable. In the other limit, if its carbon can also become graphite with no barrier, which may be too easy, the precursor alone first goes on depositing at 250 °C in rev-vdW-DF2. Only bare C atoms and chains become graphite, so any other fragments can jam the face, and delay that by over 100 K.", "rev-vdW-DF2": 323.0, "r²SCAN+rVV10": 323.0, "optB88-vdW": 323.0}], "agreement": {"margin": 25.0, "all methods": {"on_each_member's_sign": {"agree": 2, "disagree": 0}, "on_each_pair's_order": {"agree": 1, "disagree": 0}}, "r²SCAN+rVV10 against rev-vdW-DF2": {"on_each_member's_sign": {"agree": 2, "disagree": 0}, "on_each_pair's_order": {"agree": 1, "disagree": 0}, "mean_difference": 12.5, "mean_absolute_difference_as_percent_of_the_mean_size": 2.4, "mean_absolute_difference_in_changes_between_members_as_percent_of_their_mean_size": 6.2}, "optB88-vdW against rev-vdW-DF2": {"on_each_member's_sign": {"agree": 2, "disagree": 0}, "on_each_pair's_order": {"agree": 1, "disagree": 0}, "mean_difference": -50.0, "mean_absolute_difference_as_percent_of_the_mean_size": 9.6, "mean_absolute_difference_in_changes_between_members_as_percent_of_their_mean_size": 25.0}}}, {"quantity": "the lowest temperature at which the precursor by itself goes on depositing if its carbon can also become graphite with no barrier, in K", "methods_and_checks": ["Our own mean-field simulations of thermal ALD on one face of the film, every 25 °C from 50 to 650 °C, with rate constants from plane-wave DFT: rev-vdW-DF2's structures and vibrations, and each functional's single points. Doses are 10 Pa of the precursor for 2 s and 100 Pa of each co-reactant for 10 s. optB88-vdW is close kin to rev-vdW-DF2, and RPBE has no dispersion, which can give a molecule a false barrier to landing. The model has only the film's own surface and buries free carbon only where a quantity says so, so it can miss the decomposition that ends a real window. It assumes that by-products never return, so that an uphill cycle can run, that a dose of Si or B limits itself, and that just one layer of a compound film can react in a cycle, and mixes freely. It also assumes that H and a co-reactant's own species don't crowd the precursor's, though in DFT's layers they do. Many windows rest on that, so a note gives rev-vdW-DF2's value with shared crowding where it differs. Each cycle has its own list of steps, whose choice can change a carbon-bearing precursor's growth hundreds of times, and decide whether there is any. A full layer can jam, since a step's products need their whole size in it, which can give a false lack of growth. Growth can be very sensitive to those sizes: making one residue 7% smaller cut one cycle's a hundredfold, and giving fragments that differ only in H their own sizes, in place of one, moved some onsets by over 200 K, in several functionals alike. Growth counts as the film's where it's near its composition, the precursor doesn't go on depositing with its residues, and no one foreign solid stays favoured, with over one atom a nm² of its foreign elements on the face, through all the doses (in unlimited growth, the precursor's) of the last cycle, or of most of the last ones where they swing. One usually is after some dose, so a real film may be impure. Growth doesn't count as self-limited where a longer dose of the precursor, or of a co-reactant with Al or Zn, was found to raise the deposit steeply, to several layers. All four functionals put every checked deposition from a halide, a carbonyl or RuO4 too far uphill, by about half of its enthalpy's mean size, so a lack of growth, or etching, may be false even where they agree. This model missed our pass mark against published processes (70% of each outcome right, and temperatures within 50 K, better than guessing their median and 75% in order). So did an earlier version, whose cases guided its changes. It ran at its own doses, on flat faces, and is fitted to no case, but wasn't built blind to any. Growth counted, self-limited or not, at any temperature that the paper tried, unless one foreign solid stayed favoured. The figures are rev-vdW-DF2's. Its new cases are too few for a pass. Of 6 processes that grew the metal, it grew it in 3, but all of those are just old cases with one more dose. In 6 that grew an oxide or a nitride, it grew no metal, but nothing else either. For 7 precursors, its temperatures of decomposition were a mean 219 K from the published ones (42% of the absolute temperature; +162 K with its sign), or 120 K (23%; +40 K) if their carbon can become graphite, against 85 K for guessing their median. Many of the published ones are only upper bounds, and one is disputed. On the old cases, which are no test of the changes, it grew the metal in 19 of the 24 that did (RPBE in 4, and rev-vdW-DF2 in 2 if every adsorbate crowds every other), and wrongly in 3 of the 11 that didn't. It was off by 78 K (16%; +58 K) in 18 lowest reported temperatures of growth, against 47 K for guessing, and by 267 K (50%; +255 K) in 8 of decomposition, or 126 K (24%; +37 K) with graphite, against 86 K. Temperatures outside 50 to 650 °C count as those ends, and without graphite 9 of the 15 precursors didn't decompose below 650 °C. Most of the processes that grew the metal burn the ligands of Ru, Rh or Ir, and none confirms the model's growth from a chloride, or of a silicide or an aluminide. The model also missed our pass mark on published processes for Co, Cu, Ni, Pt, W and four nitrides, with no silicide or aluminide among them. They were listed beforehand, but the model was then changed after runs on closely related cycles, and a few weren't calculated. In rev-vdW-DF2 it grew the metal in 13 of 15 that did (7 if every adsorbate crowds every other, and 4 in RPBE), though two of those were only a Cu precursor's own decomposition. The count stayed at 13 until more of nitrogen's steps were added, which made it 14, but that came after these results had been seen, so the gain is no test. It grew the metal in just 2 of 12 more that had been set aside as poorer tests. It grew a conducting nitride in 2 of 10 that did, and only from 450 °C. Of 28 that gave an oxide, another nitride or nothing, it wrongly grew the conductor in 11 (4 with that crowding), and nothing in 14. With O₂ or O₃ as the only co-reactant, all 12 processes of Co, Cu, Ni and W really gave oxides, but it gave the metal in 7. It was off by a mean 122 K (23% of the absolute temperature; +89 K with its sign) in 11 lowest reported temperatures of growth, most of all on the nitrides, against 79 K for guessing their median. In 11 temperatures of decomposition, many only bounds and none on Cu or Ni, it was off by 264 K (51%; +264 K), or 135 K (26%; +84 K) with graphite, against 66 K. Those figures count as 650 °C the 2 that didn't grow below that, and the 7 that didn't decompose (1 with graphite)."], "members": [{"member": "RuAl(100)", "note": "No temperature can be given in RPBE. The precursor's carbon has no sink in the model's main runs, so any that stays shuts the face, and limits the growth by assumption. A lack of deposition by the precursor alone, or a window's upper end, is therefore no sign that it's stable. In the other limit, if its carbon can also become graphite with no barrier, which may be too easy, the precursor alone first goes on depositing at 525 °C in rev-vdW-DF2. Only bare C atoms and chains become graphite, so any other fragments can jam the face, and delay that by over 100 K.", "rev-vdW-DF2": 798.0, "r²SCAN+rVV10": 848.0, "optB88-vdW": 748.0}, {"member": "RuAl(110)", "note": "No temperature can be given in RPBE. The precursor's carbon has no sink in the model's main runs, so any that stays shuts the face, and limits the growth by assumption. A lack of deposition by the precursor alone, or a window's upper end, is therefore no sign that it's stable. In the other limit, if its carbon can also become graphite with no barrier, which may be too easy, the precursor alone first goes on depositing at 250 °C in rev-vdW-DF2. Only bare C atoms and chains become graphite, so any other fragments can jam the face, and delay that by over 100 K.", "rev-vdW-DF2": 523.0, "r²SCAN+rVV10": 548.0, "optB88-vdW": 548.0}], "agreement": {"margin": 25.0, "all methods": {"on_each_member's_sign": {"agree": 2, "disagree": 0}, "on_each_pair's_order": {"agree": 1, "disagree": 0}}, "r²SCAN+rVV10 against rev-vdW-DF2": {"on_each_member's_sign": {"agree": 2, "disagree": 0}, "on_each_pair's_order": {"agree": 1, "disagree": 0}, "mean_difference": 37.5, "mean_absolute_difference_as_percent_of_the_mean_size": 5.7, "mean_absolute_difference_in_changes_between_members_as_percent_of_their_mean_size": 9.1}, "optB88-vdW against rev-vdW-DF2": {"on_each_member's_sign": {"agree": 2, "disagree": 0}, "on_each_pair's_order": {"agree": 1, "disagree": 0}, "mean_difference": -12.5, "mean_absolute_difference_as_percent_of_the_mean_size": 5.7, "mean_absolute_difference_in_changes_between_members_as_percent_of_their_mean_size": 27.3}}}, {"quantity": "the width of the film's window of self-limited growth up to 400 °C, in K (25 for each temperature in it)", "methods_and_checks": ["Our own mean-field simulations of thermal ALD on one face of the film, every 25 °C from 50 to 650 °C, with rate constants from plane-wave DFT: rev-vdW-DF2's structures and vibrations, and each functional's single points. Doses are 10 Pa of the precursor for 2 s and 100 Pa of each co-reactant for 10 s. optB88-vdW is close kin to rev-vdW-DF2, and RPBE has no dispersion, which can give a molecule a false barrier to landing. The model has only the film's own surface and buries free carbon only where a quantity says so, so it can miss the decomposition that ends a real window. It assumes that by-products never return, so that an uphill cycle can run, that a dose of Si or B limits itself, and that just one layer of a compound film can react in a cycle, and mixes freely. It also assumes that H and a co-reactant's own species don't crowd the precursor's, though in DFT's layers they do. Many windows rest on that, so a note gives rev-vdW-DF2's value with shared crowding where it differs. Each cycle has its own list of steps, whose choice can change a carbon-bearing precursor's growth hundreds of times, and decide whether there is any. A full layer can jam, since a step's products need their whole size in it, which can give a false lack of growth. Growth can be very sensitive to those sizes: making one residue 7% smaller cut one cycle's a hundredfold, and giving fragments that differ only in H their own sizes, in place of one, moved some onsets by over 200 K, in several functionals alike. Growth counts as the film's where it's near its composition, the precursor doesn't go on depositing with its residues, and no one foreign solid stays favoured, with over one atom a nm² of its foreign elements on the face, through all the doses (in unlimited growth, the precursor's) of the last cycle, or of most of the last ones where they swing. One usually is after some dose, so a real film may be impure. Growth doesn't count as self-limited where a longer dose of the precursor, or of a co-reactant with Al or Zn, was found to raise the deposit steeply, to several layers. All four functionals put every checked deposition from a halide, a carbonyl or RuO4 too far uphill, by about half of its enthalpy's mean size, so a lack of growth, or etching, may be false even where they agree. This model missed our pass mark against published processes (70% of each outcome right, and temperatures within 50 K, better than guessing their median and 75% in order). So did an earlier version, whose cases guided its changes. It ran at its own doses, on flat faces, and is fitted to no case, but wasn't built blind to any. Growth counted, self-limited or not, at any temperature that the paper tried, unless one foreign solid stayed favoured. The figures are rev-vdW-DF2's. Its new cases are too few for a pass. Of 6 processes that grew the metal, it grew it in 3, but all of those are just old cases with one more dose. In 6 that grew an oxide or a nitride, it grew no metal, but nothing else either. For 7 precursors, its temperatures of decomposition were a mean 219 K from the published ones (42% of the absolute temperature; +162 K with its sign), or 120 K (23%; +40 K) if their carbon can become graphite, against 85 K for guessing their median. Many of the published ones are only upper bounds, and one is disputed. On the old cases, which are no test of the changes, it grew the metal in 19 of the 24 that did (RPBE in 4, and rev-vdW-DF2 in 2 if every adsorbate crowds every other), and wrongly in 3 of the 11 that didn't. It was off by 78 K (16%; +58 K) in 18 lowest reported temperatures of growth, against 47 K for guessing, and by 267 K (50%; +255 K) in 8 of decomposition, or 126 K (24%; +37 K) with graphite, against 86 K. Temperatures outside 50 to 650 °C count as those ends, and without graphite 9 of the 15 precursors didn't decompose below 650 °C. Most of the processes that grew the metal burn the ligands of Ru, Rh or Ir, and none confirms the model's growth from a chloride, or of a silicide or an aluminide. The model also missed our pass mark on published processes for Co, Cu, Ni, Pt, W and four nitrides, with no silicide or aluminide among them. They were listed beforehand, but the model was then changed after runs on closely related cycles, and a few weren't calculated. In rev-vdW-DF2 it grew the metal in 13 of 15 that did (7 if every adsorbate crowds every other, and 4 in RPBE), though two of those were only a Cu precursor's own decomposition. The count stayed at 13 until more of nitrogen's steps were added, which made it 14, but that came after these results had been seen, so the gain is no test. It grew the metal in just 2 of 12 more that had been set aside as poorer tests. It grew a conducting nitride in 2 of 10 that did, and only from 450 °C. Of 28 that gave an oxide, another nitride or nothing, it wrongly grew the conductor in 11 (4 with that crowding), and nothing in 14. With O₂ or O₃ as the only co-reactant, all 12 processes of Co, Cu, Ni and W really gave oxides, but it gave the metal in 7. It was off by a mean 122 K (23% of the absolute temperature; +89 K with its sign) in 11 lowest reported temperatures of growth, most of all on the nitrides, against 79 K for guessing their median. In 11 temperatures of decomposition, many only bounds and none on Cu or Ni, it was off by 264 K (51%; +264 K), or 135 K (26%; +84 K) with graphite, against 66 K. Those figures count as 650 °C the 2 that didn't grow below that, and the 7 that didn't decompose (1 with graphite)."], "members": [{"member": "RuAl(100)", "note": "The precursor's carbon has no sink in the model's main runs, so any that stays shuts the face, and limits the growth by assumption. A lack of deposition by the precursor alone, or a window's upper end, is therefore no sign that it's stable. In the other limit, if its carbon can also become graphite with no barrier, which may be too easy, the precursor alone first goes on depositing at 525 °C in rev-vdW-DF2. Only bare C atoms and chains become graphite, so any other fragments can jam the face, and delay that by over 100 K.", "rev-vdW-DF2": 0.0, "r²SCAN+rVV10": 0.0, "optB88-vdW": 0.0, "RPBE": 0.0}, {"member": "RuAl(110)", "note": "With shared crowding, 0 K. The precursor's own deposition leaves 0 K of rev-vdW-DF2's window if its carbon can also become graphite with no barrier. At 375 °C rev-vdW-DF2 favours solid C after RuCp2, by 1.04 eV an atom; and C after Al(CH3)3, by 1.68 eV an atom. The model keeps such atoms on top, for another dose to remove, so a real film may be less pure, or that solid. The precursor's carbon has no sink in the model's main runs, so any that stays shuts the face, and limits the growth by assumption. A lack of deposition by the precursor alone, or a window's upper end, is therefore no sign that it's stable. In the other limit, if its carbon can also become graphite with no barrier, which may be too easy, the precursor alone first goes on depositing at 250 °C in rev-vdW-DF2. Only bare C atoms and chains become graphite, so any other fragments can jam the face, and delay that by over 100 K.", "rev-vdW-DF2": 100.0, "r²SCAN+rVV10": 0.0, "optB88-vdW": 0.0, "RPBE": 0.0}], "agreement": {"margin": 25.0, "all methods but RPBE": {"on_each_member's_sign": {"agree": 0, "disagree": 0, "too_close_to_tell": 2}, "on_each_pair's_order": {"agree": 0, "disagree": 0, "too_close_to_tell": 1}}, "all methods": {"on_each_member's_sign": {"agree": 0, "disagree": 0, "too_close_to_tell": 2}, "on_each_pair's_order": {"agree": 0, "disagree": 0, "too_close_to_tell": 1}}, "r²SCAN+rVV10 against rev-vdW-DF2": {"on_each_member's_sign": {"agree": 0, "disagree": 0, "too_close_to_tell": 2}, "on_each_pair's_order": {"agree": 0, "disagree": 0, "too_close_to_tell": 1}, "mean_difference": -50.0, "mean_absolute_difference_as_percent_of_the_mean_size": 100.0, "mean_absolute_difference_in_changes_between_members_as_percent_of_their_mean_size": 100.0}, "optB88-vdW against rev-vdW-DF2": {"on_each_member's_sign": {"agree": 0, "disagree": 0, "too_close_to_tell": 2}, "on_each_pair's_order": {"agree": 0, "disagree": 0, "too_close_to_tell": 1}, "mean_difference": -50.0, "mean_absolute_difference_as_percent_of_the_mean_size": 100.0, "mean_absolute_difference_in_changes_between_members_as_percent_of_their_mean_size": 100.0}, "RPBE against rev-vdW-DF2": {"on_each_member's_sign": {"agree": 0, "disagree": 0, "too_close_to_tell": 2}, "on_each_pair's_order": {"agree": 0, "disagree": 0, "too_close_to_tell": 1}, "mean_difference": -50.0, "mean_absolute_difference_as_percent_of_the_mean_size": 100.0, "mean_absolute_difference_in_changes_between_members_as_percent_of_their_mean_size": 100.0}}}]}